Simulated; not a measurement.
{"film": "amorphous In–Ga–Zn oxide (In:Ga:Zn = 2:1:1)", "defect": "one Cl in place of an O", "series": "Cl atoms in place of O in amorphous In–Ga–Zn oxide (In:Ga:Zn = 2:1:1), from site to site", "method": "Plane-wave PAW DFT in our DFT code, at the one k-point (¼, ¼, ¼) and at the film's own fixed lattice. r²SCAN found the structures, with the middle of a smooth cutoff at 330 eV in the searches and then at 540 eV. HSE06, DD-PBE0 and HISS are single points at those structures, at 510 eV. DD-PBE0 has 1/ε∞ = 0.267 of exact exchange, by the film's calculated ε∞, and HISS is a double range-separated hybrid. An even number of electrons was relaxed without spin, and then tested for a lower magnetic state in r²SCAN, but not in the hybrids. \"HSE06, relaxed\" is no single point, but has each structure converged again in HSE06. At each charge DFT relaxed starting structures about the site. Where a first round of those gave a form of the wanted sort, with an even number of electrons, a learned potential proposed more. The lowest form of that sort was taken, which needn't be the lowest in the cell. Where hops were searched, it then settled, step by step, into any lower minimum that it reaches with its charge kept, either over less than 0.2 eV or, if that minimum is no hop away, by a way no higher than its lowest hop. The film wasn't annealed about it. At +1 it's the ion Cl⁻ at the chosen O's site, or within 2.5 Å of it. At −1, r²SCAN searched for a form that traps two further electrons on metals, of which one lies within 4.2 Å of that site or of the ion. Where there is none, or the level (+1/−1) lies over the conduction edge, it's a shallow donor as far as this search shows, and any such trap is at most metastable. Its starts had the ion at or beside its site, so that form and level are for an ion that has had no time to diffuse away. Parting into a neutral vacancy and a distant ion is often lower, and is estimated apart, where both were calculated. That adds the vacancy's formation energy to that of the added ion that is its cell's lowest in r²SCAN, with no interaction or barrier. Charge 0 wasn't searched, since all three traps of one electron that we tested gave it to the band in a larger cell. A hop moves the defect by over 1.5 Å, or changes which anions are bonded to each other. It keeps its charge all the way, and in r²SCAN has a barrier back of at least 0.15 eV. Ways on which the charge leaves for a band weren't aimed at, and don't count. A move of under 2.5 Å counts only if the ion both loses a metal and gains one. Changing places with an O was hardly searched. A hop may only cross the void that it's in, and leaving that can take several times as much, so the lowest doesn't show how mobile it is. Its hops were aimed at places between the film's atoms. Most leave its own site vacant, though an O may move in. Those by way of a second vacancy, which may be far lower, weren't searched. A hop's barrier is r²SCAN's highest saddle over the start, with no zero-point energy or correction for images. Where it has several, those within 0.1 eV of that one were tested too, and some lower ones, as where its prefactor is large. Its rate adds the waiting time over any of them that lengthens the wait by a quarter or more in some method. An untested one may still be the slowest. A rate is along that one way, and counts no time in any minimum but the start. A hop's end may fall further. A single hop may be undone, so these aren't the activation energies of diffusion. Climbing-image nudged elastic bands (NEBs) ran towards the likeliest neighbouring minima. A saddle was sought at each hump, and any that converged was relaxed down both sides, until saddles, or NEBs with no hump, joined the two ends, or a few rounds had run. The lowest hops found are given, with each sort of end in turn. Rates are from harmonic transition-state theory with quantum modes and no thermal expansion, times Skodje and Truhlar's tunnelling factor for a parabolic barrier. A prefactor is one saddle's rate divided by exp(−barrier/kT), so it includes the zero-point energy, which the barrier leaves out. Every method's rate has r²SCAN's prefactor, in which any other mode within 15 cm⁻¹ of zero counts as 15. The modes are the whole cell's, at the lower cutoff. Structures and charges are r²SCAN's. A way that was still unjoined after a few rounds of NEBs was dropped, unless those put it under every joined hop, in which case more were run. In, Ga and Zn count as bonded to O, F or N within 2.65, 2.35 and 2.5 Å, and to Cl within 0.35 more. Two anions are bonded within 2.1 Å, or 2.3 with Cl. A metal's count of O leaves out an added O₂. Its bond to O is broken or made if it passes that length by 0.15 Å on both sides.", "film's_making": "The film is modelled by 8 cubic, periodic and stoichiometric cells of 171 atoms, with no surface and no hydrogen of their own. A learned potential cooled each from a melt, at 10 K/ps from 1,900 to 700 K, at no pressure. r²SCAN relaxed the cells to zero pressure, though a cube keeps a shear stress of about 1 GPa, and aged them: it put a vacancy (neutral, and +2) or a proton at each O, or a hydride beside each metal atom, relaxed, undid that and relaxed again, and kept any form that was over 0.04 eV lower with no O–O or metal–metal bond. A wider search can still find lower ones. A sputtered or ALD film isn't made so, and its structure may differ.", "known_errors": "At 14 sites of seven such defects in two compositions, r²SCAN's search was repeated with about twice the starts and paths. Two, of F and Cl in an O's place, found lower starts and hadn't ended. Of the others' 14 lowest barriers, eight stayed within 0.05 eV, and six fell, by 3 to 23%, so a lower hop is often missed. Converged again in cells four times as large, in r²SCAN at the lower cutoff, 13 barriers moved by 0.06 eV (root mean square; 4% of their mean), and one of them by about 20%. Another, which moves 26 atoms, didn't converge there. At the same structures, 94 r²SCAN barriers, none of them O₂'s, differed in VASP by 0.05 eV (root mean square; 4% of their mean), and the oxide ion's by 9%. Against the RPA at the same structures, 131 barriers of F, Cl, N₂ and the oxide ion differed by 8% in r²SCAN, 4% in HSE06, 5% in DD-PBE0 and 14% in HISS (root mean squares, over their mean of 1.3 eV). These defects' prefactors weren't tested, and nor was the harmonic approximation.", "lab_check": "We know of no measured barrier or rate that is surely this defect's, so these values are unchecked.", "cell": {"atoms": "In36 Ga18 Zn18 O99", "side_Å": 13.11, "film's_density_g/cm³": 6.1}, "site": "cell 7, site 160 (Ga2Zn), an O that was chosen at random, apart from its cell's others", "charges": [{"charge": "+1", "start": {"it_is": "a chloride ion", "its_anions": [{"atom": "Cl", "its_metals_(and_how_many_O_each_has)": "Ga at 2.25 Å (3 O), Zn at 2.38 Å (4 O)", "Bader_charge_e": -0.65}]}, "search": "36 relaxations at neighbouring places, 34 NEBs and 33 saddles, some of which may be the same", "hops": [{"hop": "Cl moves to another place", "its_move_Å": 1.64, "its_metals": {"kept": "Zn", "lost": "Ga", "gained": "Ga"}, "from_its_site_at_the_start_and_the_end_Å": [0.4, 1.7], "an_O_ends_within_1_Å_of_where_it_was": false, "saddles_on_the_way": 1, "film's_change": {"furthest_move": "Cl by 1.64 Å", "move_over_0.5_Å": "1 Cl, 8 O and 2 Ga", "bonds_broken": "1 Ga–O and 1 Zn–O", "bonds_made": "1 In–O and 3 Ga–O"}, "saddle": {"its_unstable_mode_moves_most": "Cl", "its_anions": [{"atom": "Cl", "its_metals_(and_how_many_O_each_has)": "Ga at 2.31 Å (3 O), Zn at 2.42 Å (3 O)", "Bader_charge_e": -0.64}], "atoms_within_3.5_Å_of_the_moving_Cl_xyz": "Cl 0.00 0.00 0.00; Ga 1.86 -0.56 1.25; Zn -1.34 -0.50 1.95; O -2.00 1.49 -1.06; O 1.26 -2.26 1.04; Ga 0.55 -2.69 -0.69; Ga -2.81 -0.12 -0.85; O 3.03 0.27 0.12; O -2.84 -0.85 0.85; O 0.97 2.96 -0.66; O -2.07 -1.18 -2.20; In -0.39 2.58 -2.15; O 1.88 0.33 2.81; O 2.25 -2.28 -1.34; Zn 2.64 2.06 -0.96", "imaginary_wavenumber_cm⁻¹": 65}, "end": {"it_is": "a chloride ion", "its_anions": [{"atom": "Cl", "its_metals_(and_how_many_O_each_has)": "Ga at 2.30 Å (4 O), Zn at 2.38 Å (3 O)", "Bader_charge_e": -0.61}]}, "end_over_the_start_eV": {"r²SCAN": 0.88, "HSE06": 0.93, "DD-PBE0": 0.95, "HISS": 1.1, "HSE06, relaxed": 0.92}, "barrier_eV": {"r²SCAN": 1.15, "HSE06": 1.07, "DD-PBE0": 1.06, "HISS": 1.01, "HSE06, relaxed": 1.07}, "barrier's_range_across_methods": {"eV": 0.14, "percent_of_their_mean": 13}, "zero-point_change_eV": 0.03, "rates": {"100 °C": {"prefactor_THz": 7.5, "log10_of_the_rate_per_second": {"r²SCAN": -2.6, "HSE06": -1.5, "DD-PBE0": -1.4, "HISS": -0.7, "HSE06, relaxed": -1.6}, "range_in_decades": 1.9}, "250 °C": {"prefactor_THz": 9.5, "log10_of_the_rate_per_second": {"r²SCAN": 1.9, "HSE06": 2.7, "DD-PBE0": 2.8, "HISS": 3.3, "HSE06, relaxed": 2.7}, "range_in_decades": 1.4}, "400 °C": {"prefactor_THz": 11.0, "log10_of_the_rate_per_second": {"r²SCAN": 4.4, "HSE06": 5.0, "DD-PBE0": 5.1, "HISS": 5.5, "HSE06, relaxed": 5.0}, "range_in_decades": 1.0}}, "notes": ["In HISS there is little or no barrier back, so the end wouldn't last."]}], "barriers_of_the_other_hops_that_were_found,_in_r²SCAN_at_the_lower_cutoff_eV": [1.15, 1.45, 2.21, 2.43], "notes": ["While its hops were searched, it settled 0.12 eV under the first search's lowest form, in r²SCAN, and they start from there.", "r²SCAN's search also met a minimum 0.19 eV under the start, with the defect 3.2 Å away and 25 of the atoms moved by over 0.5 Å. That may be a gain of the film's own."]}], "note_on_the_runs": "A run of rough relaxations has up to four, with the time of all and the steps of the longest.", "run_times": ["rough r²SCAN relaxations of a search, in our DFT code, 10 runs (171 atoms): 444 to 2,383 s each on 4 vCPUs (AMD EPYC, Intel Xeon).", "rough r²SCAN bands, with their saddles and descents, in our DFT code, 34 runs (171 atoms): 196 to 6,858 s each on 4 vCPUs (AMD EPYC, Intel Xeon).", "r²SCAN saddle search and single point, in our DFT code (171 atoms): 486 s on 8 vCPUs (Intel Xeon).", "single points in HSE06, DD-PBE0, HISS, with the search for lower states, in our DFT code, 2 runs (171 atoms): 42 to 48 s each on one H100.", "HSE06 saddle search and single point, in our DFT code (171 atoms): 52 s on one H100.", "r²SCAN relaxation and single point, in our DFT code (171 atoms): 176 s on 8 vCPUs (AMD EPYC).", "HSE06 relaxation and single point, in our DFT code (171 atoms): 28 s on one H100.", "the whole cell's rough r²SCAN force constants, by finite differences, in our DFT code, 2 runs (171 atoms): 191 to 218 s each on one H100."]}